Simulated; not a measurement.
{"series": "Ideal strengths of sinoite Si2N2O", "what_changes": "the load", "about": "These values are gathered from the members' own records, and the series may have further members that aren't given here. A pair of members is compared in the methods that have both. The methods disagree on it if two put it in opposite orders, each by more than any stated margin, and it's otherwise too close to tell if one is within that margin. Signs are counted likewise. A percentage is null where the mean size is within the margin. Agreement between methods doesn't show that they're right.", "quantities": [{"quantity": "the peak stress, in GPa", "methods_and_checks": [{"for": ["tension along [0 0 1]", "tension along [0 1 0]", "tension along [1 0 0]"], "about": "The ideal strength is the first peak of the true stress against the engineering strain, along a path that keeps the cell's periodicity and the symmetry that the load leaves. It is an upper bound for a crystal with no defects, and real ones usually fail far below it. Each functional followed its own path in VASP 6.6.1 (a patched build), but any value of HSE06's is an estimate from a single point. On the cases calculated so far, the main method missed its check against published measurements, most of them taken from abstracts or at second hand: the limit in tension should be at least the strength of the best whiskers, nanowires and sheets, and was 2.4 times that at the median of 31 axes. But it was over 10% below in 5, mostly fcc metals along [1 1 0], whose measurements are themselves doubtful. Over all, the order was right in 84% of the pairs whose measurements differ by over 30%."}, {"for": ["shear on (0 0 1) along [0 1 0]", "shear on (0 0 1) along [1 1 0]", "shear on (1 0 0) along [0 0 1]"], "about": "The ideal strength is the first peak of the true stress against the engineering strain, along a path that keeps the cell's periodicity and the symmetry that the load leaves. It is an upper bound for a crystal with no defects, and real ones usually fail far below it. Each functional followed its own path in VASP 6.6.1 (a patched build), but any value of HSE06's is an estimate from a single point. On the cases calculated so far, the main method missed its check against published measurements, most of them taken from abstracts or at second hand: a crystal's lowest limit in shear differed from the stress at an indenter's first pop-in by 38% (1.9 GPa) at the median of 22 crystals, and was the higher in 12, and the order was right in 83% of the pairs whose measurements differ by over 30%."}], "members": [{"member": "tension along [0 0 1]", "r2SCAN": 48.8, "PBEsol": 46.6, "RPBE": 41.8, "HSE06": 50.2}, {"member": "tension along [0 1 0]", "r2SCAN": 53.1, "PBEsol": 49.5, "RPBE": 45.9, "HSE06": 54.5}, {"member": "tension along [1 0 0]", "note": "In r²SCAN the path becomes unstable at about 27.6% strain and 69.3 GPa, which is 94% of its highest stress, by a soft phonon at Γ. Beyond that the crystal would leave this path. It may fail there, or turn into a less symmetric form that carries more, which wasn't followed.", "r2SCAN": 73.6, "PBEsol": 67.9, "RPBE": 63.7, "HSE06": 78.7}, {"member": "shear on (0 0 1) along [0 1 0]", "r2SCAN": 24.7, "PBEsol": 21.0, "RPBE": 21.4, "HSE06": 24.0}, {"member": "shear on (0 0 1) along [1 1 0]", "r2SCAN": 19.2, "PBEsol": 16.6, "RPBE": 17.9, "HSE06": 18.8}, {"member": "shear on (1 0 0) along [0 0 1]", "r2SCAN": 19.2, "PBEsol": 16.0, "RPBE": 17.7, "HSE06": 19.0}], "agreement": {"margin": 0.2, "all methods": {"on_each_member's_sign": {"agree": 6, "disagree": 0}, "on_each_pair's_order": {"agree": 14, "disagree": 0, "too_close_to_tell": 1}}, "PBEsol against r2SCAN": {"on_each_member's_sign": {"agree": 6, "disagree": 0}, "on_each_pair's_order": {"agree": 14, "disagree": 0, "too_close_to_tell": 1}, "mean_difference": -3.5, "mean_absolute_difference_as_percent_of_the_mean_size": 8.8, "mean_absolute_difference_in_changes_between_members_as_percent_of_their_mean_size": 5.3}, "RPBE against r2SCAN": {"on_each_member's_sign": {"agree": 6, "disagree": 0}, "on_each_pair's_order": {"agree": 14, "disagree": 0, "too_close_to_tell": 1}, "mean_difference": -5.03, "mean_absolute_difference_as_percent_of_the_mean_size": 12.7, "mean_absolute_difference_in_changes_between_members_as_percent_of_their_mean_size": 16.0}, "HSE06 against r2SCAN": {"on_each_member's_sign": {"agree": 6, "disagree": 0}, "on_each_pair's_order": {"agree": 14, "disagree": 0, "too_close_to_tell": 1}, "mean_difference": 1.1, "mean_absolute_difference_as_percent_of_the_mean_size": 3.9, "mean_absolute_difference_in_changes_between_members_as_percent_of_their_mean_size": 9.0}}}, {"quantity": "the strain at the peak, in per cent", "methods_and_checks": [{"for": ["tension along [0 0 1]", "tension along [0 1 0]", "tension along [1 0 0]"], "about": "The ideal strength is the first peak of the true stress against the engineering strain, along a path that keeps the cell's periodicity and the symmetry that the load leaves. It is an upper bound for a crystal with no defects, and real ones usually fail far below it. Each functional followed its own path in VASP 6.6.1 (a patched build), but any value of HSE06's is an estimate from a single point. On the cases calculated so far, the main method missed its check against published measurements, most of them taken from abstracts or at second hand: the limit in tension should be at least the strength of the best whiskers, nanowires and sheets, and was 2.4 times that at the median of 31 axes. But it was over 10% below in 5, mostly fcc metals along [1 1 0], whose measurements are themselves doubtful. Over all, the order was right in 84% of the pairs whose measurements differ by over 30%."}, {"for": ["shear on (0 0 1) along [0 1 0]", "shear on (0 0 1) along [1 1 0]", "shear on (1 0 0) along [0 0 1]"], "about": "The ideal strength is the first peak of the true stress against the engineering strain, along a path that keeps the cell's periodicity and the symmetry that the load leaves. It is an upper bound for a crystal with no defects, and real ones usually fail far below it. Each functional followed its own path in VASP 6.6.1 (a patched build), but any value of HSE06's is an estimate from a single point. On the cases calculated so far, the main method missed its check against published measurements, most of them taken from abstracts or at second hand: a crystal's lowest limit in shear differed from the stress at an indenter's first pop-in by 38% (1.9 GPa) at the median of 22 crystals, and was the higher in 12, and the order was right in 83% of the pairs whose measurements differ by over 30%."}], "members": [{"member": "tension along [0 0 1]", "r2SCAN": 20.0, "PBEsol": 21.0, "RPBE": 20.0}, {"member": "tension along [0 1 0]", "r2SCAN": 30.0, "PBEsol": 30.0, "RPBE": 27.5}, {"member": "tension along [1 0 0]", "note": "In r²SCAN the path becomes unstable at about 27.6% strain and 69.3 GPa, which is 94% of its highest stress, by a soft phonon at Γ. Beyond that the crystal would leave this path. It may fail there, or turn into a less symmetric form that carries more, which wasn't followed.", "r2SCAN": 32.5, "PBEsol": 31.2, "RPBE": 32.5}, {"member": "shear on (0 0 1) along [0 1 0]", "r2SCAN": 22.8, "PBEsol": 21.0, "RPBE": 21.9}, {"member": "shear on (0 0 1) along [1 1 0]", "r2SCAN": 28.0, "PBEsol": 28.0, "RPBE": 29.5}, {"member": "shear on (1 0 0) along [0 0 1]", "r2SCAN": 33.2, "PBEsol": 30.3, "RPBE": 32.4}], "agreement": {"margin": 2.0, "all methods": {"on_each_member's_sign": {"agree": 6, "disagree": 0}, "on_each_pair's_order": {"agree": 10, "disagree": 0, "too_close_to_tell": 5}}, "PBEsol against r2SCAN": {"on_each_member's_sign": {"agree": 6, "disagree": 0}, "on_each_pair's_order": {"agree": 10, "disagree": 0, "too_close_to_tell": 5}, "mean_difference": -0.833, "mean_absolute_difference_as_percent_of_the_mean_size": 4.2, "mean_absolute_difference_in_changes_between_members_as_percent_of_their_mean_size": 27.0}, "RPBE against r2SCAN": {"on_each_member's_sign": {"agree": 6, "disagree": 0}, "on_each_pair's_order": {"agree": 12, "disagree": 0, "too_close_to_tell": 3}, "mean_difference": -0.45, "mean_absolute_difference_as_percent_of_the_mean_size": 3.4, "mean_absolute_difference_in_changes_between_members_as_percent_of_their_mean_size": 24.2}}}]}